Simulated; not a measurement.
{"material": "Pnma SrTa₂O₆(101) on Fm-3m LiI(111)", "family": "junctions of semiconductors and insulators", "design": {"substrate": "LiI", "film": "SrTa2O6", "fit": 1}, "method": "One abrupt interface between two stoichiometric slabs in vacuum, at 0 K, with the film strained to the substrate. Indices are on the axes of each space group's standard setting. Each crystal was relaxed beforehand in r²SCAN+rVV10 in VASP. The learned potential PET-MAD ranked its faces and endings, and with D3 chose the arrangement, and but for magnetic metals and some other magnets set the film's thinning and inner displacements and each slab's far face, which DFT holds as they are. r²SCAN+rVV10 in our DFT code (PAW, 480 eV, dipole correction) relaxed up to 6 Å on each side of the interface, and the same atoms of each slab alone, for up to three pairs of endings. The values are those of the pair with the highest work of separation less the cost of its two cuts, which is the potential's less what the bare slabs gain in DFT. Band edges are those of the unstrained bulk crystals in HSE06, plus any spin–orbit shift from r²SCAN in VASP, lined up by the atoms' potentials in each slab's middle, and followed to the interface along any field there.", "check_against_measurements": {"summary": "The valence offsets were compared with published measurements on 103 pairs, whatever face was measured, and the conduction offsets on 40, many of them derived from measured gaps. They were 0.91 and 0.93 eV off (root mean square). Half of the valence offsets were within 0.38 eV, but 19 missed by over 1 eV, and the worst by 3.9 eV. Sorted afterwards, those with a face that is said to be made neutral by a partly filled plane, or with a warning of a field, did no better than predicting no change, and those with a gap of over 6 eV were about 1.2 eV off. The work and the dipole are unchecked. About a fifth of the library was added after this comparison: most of its magnets, ordered alloys and semimetals, every crystal of over 24 atoms, and those with Pr, Nd or a noble gas.", "properties": {"valence offset": {"bar": "missed, with a mean error in a change of 0.92 eV, against a bar of 0.35 and 1.76 for predicting no change", "least_change_taken_as_resolved": "0.95 eV"}, "conduction offset": {"bar": "missed, with a mean error in a change of 0.70 eV, against a bar of 0.35 and 1.42 for predicting no change", "least_change_taken_as_resolved": "0.95 eV"}}}, "known_limit": "Our DFT code often warns that a k-mesh, which is shifted off Γ, lacks the crystal's symmetry. For 107 bulk crystals with that warning, the HSE06 gaps were within 0.1 eV of VASP's. Its effect on the slabs is untested.", "warnings": ["Only those faces of SrTa₂O₆ that have small cells were tried, so it may have one of lower energy.", "Nothing tests how far the two crystals would react in time, or whether this interface could be grown. Other faces, endings or oxygen contents can give very different values."], "caution": "Some of these results are doubtful; see the notes after them.", "substrate": {"formula": "LiI", "space_group": "Fm-3m", "lattice_lengths_A": [5.97, 5.97, 5.97], "face": "(111)", "cells_in_the_ending": 2, "outer_planes_before_relaxing": "Li, I₂ at 1.7 Å", "on_the_relaxed_bare_face": "each element's outermost atom lies at a depth of 0.0 Å for Li and 0.7 Å for I", "hse06_gap_eV": 4.96, "r2scan_rvv10_gap_without_spin_orbit_coupling_eV": 4.96, "spin_orbit_coupling_included": true, "bare_ionisation_energy_eV": 5.55, "bare_electron_affinity_eV": 0.58}, "film": {"formula": "SrTa2O6", "space_group": "Pnma", "lattice_lengths_A": [11.004, 7.622, 5.608], "face": "(101)", "cells_in_the_ending": 1, "outer_planes_before_relaxing": "Sr, SrO₂ at 0.4 Å, O₃ at 1.2 Å, Ta₂O₅ at 1.6 Å (the cut goes through a plane of Sr₂, and leaves it partly filled, with Sr)", "on_the_relaxed_bare_face": "each element's outermost atom lies at a depth of 0.0 Å for Sr, 0.1 Å for O and 1.3 Å for Ta", "note": "The lattice lengths are the unstrained crystal's, and the bare levels the strained film's.", "hse06_gap_eV": 4.8, "r2scan_rvv10_gap_without_spin_orbit_coupling_eV": 3.81, "spin_orbit_coupling_included": true, "bare_ionisation_energy_eV": 6.14, "bare_electron_affinity_eV": 1.34}, "fit": "1 cell of SrTa₂O₆(101) on 6 of LiI(111), with [010] along [11-2], in 92.6 Å² and 216 atoms; the film is strained by +2.5% and −4.1% in the plane and +0.4% along its normal", "values": {"valence_offset_eV": -2.39, "conduction_offset_eV": -2.55, "work_of_separation_J_per_m2": 1.02, "shortest_distance_across_A": 1.85, "interface_dipole_eV": -1.79, "alignment": "staggered (type II), with the lower conduction edge in SrTa₂O₆ and the higher valence edge in LiI"}, "standard_errors": {}, "definitions": {"valence_offset_eV": "The film's valence edge less the substrate's.", "conduction_offset_eV": "The film's conduction edge less the substrate's.", "work_of_separation_J_per_m2": "The energy to part the interface into two relaxed slabs, with the film still strained.", "shortest_distance_across_A": "The shortest distance between an atom of the substrate and one of the film.", "interface_dipole_eV": "How far joining raises the film's levels against the substrate's, from where a common vacuum level puts them."}, "search": ["the learned potential PET-MAD, with D3's dispersion, relaxed 64 placings of 6 pairs of endings, and has a work of separation of 1.03 J/m² for this one", "LiI(111) is made neutral by a partly filled outer plane, and ends, before relaxing and in 2 cells of its face, in Li, I₂ at 1.7 Å", "SrTa₂O₆ ends, before relaxing and in one cell of its face, in Sr, SrO₂ at 0.4 Å, O₃ at 1.2 Å, Ta₂O₅ at 1.6 Å (the cut goes through a plane of Sr₂, and leaves it partly filled, with Sr)"], "other_endings": ["in the same DFT with SrTa₂O₆ ending in another arrangement of the same planes, which ranks 0.09 J/m² behind: valence offset −2.02 eV, conduction offset −2.18 eV, dipole −1.65 eV and work of separation 0.95 J/m², with a bare ionisation energy of 5.92 eV for SrTa₂O₆ and O–Li nearest across (its joined cell's furthest atom, of Li, moved 2.22 Å; less sure, for a rearranged joined cell)", "in the same DFT with SrTa₂O₆ ending in O, Sr at 0.4 Å, SrO at 0.7 Å, O₃ at 1.6 Å (the cut goes through a plane of SrO₂, and leaves it partly filled, with O), which ranks 0.20 J/m² behind: valence offset −1.78 eV, conduction offset −1.94 eV, dipole −0.58 eV and work of separation 0.94 J/m², with a bare ionisation energy of 6.75 eV for SrTa₂O₆ and O–Li nearest across (its joined cell's furthest atom, of I, moved 1.65 Å; less sure, for a rearranged joined cell and the start of a reaction or of mixing)"], "bonding": "shortest distance across 1.85 Å (O–Li, the film's atom first); contacts within 1.17 times their covalent radii and 0.7 Å of both atoms' shortest: O–Li 7.6 per nm² at 1.85–2.24 Å, Sr–I 5.4 per nm² at 3.19–3.60 Å, Ta–I 2.2 per nm² at 3.28–3.49 Å", "structure": {"cell_A": [[-6.332, -3.656, 0.0], [6.332, -10.968, 0.0], [0.0, 0.0, 53.76]], "symbols": "Li I I Li Li I I Li Li I I Li Li I I Li Li I I Li Li I I Li Li I I Li Li I I Li Li I I Li Li I I Li Li I I Li Li I I Li Li I I Li Li I I Li Li I I Li Li I I Li Li I I Li Li I I Li Sr O O Sr O O O O O Ta Ta O O O O Ta Ta O O Ta Ta O O O O Ta Ta O O O O O Sr O O Sr Sr O O Sr O O O O O Ta Ta O O O O Ta Ta O O Ta Ta O O O O Ta Ta O O O O O Sr O O Sr Sr O O Sr O O O O O Ta Ta O O O O Ta Ta O O Ta Ta O O O O Ta Ta O O O O O Sr O O Sr Sr O O Sr O O O O O Ta Ta O O O O Ta Ta O O Ta Ta O O O O Ta Ta O O O O O Sr O O Sr", "substrate_atoms": 72, "positions_from_the_learned_potential_A": [[4.16, -7.34, 7.07], [-0.08, -4.92, 7.85], [-2.03, -8.49, 7.78], [0.07, -9.7, 9.63], [2.0, -6.15, 9.44], [4.22, -7.31, 11.22], [-0.0, -7.31, 11.29], [2.11, -8.53, 12.95], [-2.11, -8.53, 12.95], [-0.0, -9.75, 14.68], [2.11, -6.09, 14.68], [-2.11, -10.97, 16.4], [0.0, -7.31, 16.4], [2.11, -8.53, 18.12], [-2.11, -8.53, 18.12], [0.0, -9.75, 19.85], [2.11, -6.09, 19.85], [-2.03, -11.02, 21.51], [-0.06, -7.31, 21.41], [2.05, -8.38, 22.97], [-2.13, -8.49, 23.31], [0.2, -9.62, 24.72], [2.11, -6.19, 24.61], [0.05, -6.94, 26.4], [2.05, -3.69, 7.07], [4.14, -12.23, 7.85], [-4.14, -4.83, 7.78], [-2.04, -6.05, 9.63], [-0.11, -2.49, 9.44], [2.11, -3.66, 11.22], [-2.11, -3.66, 11.29], [0.0, -4.87, 12.95], [-4.22, -4.87, 12.95], [-2.11, -6.09, 14.68], [-0.0, -2.44, 14.68], [2.11, -3.66, 16.4], [-2.11, -3.66, 16.4], [0.0, -4.87, 18.12], [-4.22, -4.87, 18.12], [-2.11, -6.09, 19.85], [-0.0, -2.44, 19.85], [2.08, -3.67, 21.44], [-2.15, -3.62, 21.53], [-0.04, -4.89, 23.27], [-4.22, -5.03, 23.05], [-2.22, -6.03, 24.83], [-0.13, -2.59, 24.94], [-0.78, -4.09, 27.75], [6.27, -11.0, 7.07], [2.03, -8.57, 7.85], [0.08, -12.14, 7.78], [2.18, -13.36, 9.63], [4.11, -9.81, 9.44], [-0.0, -0.0, 11.22], [2.11, -10.97, 11.29], [-2.11, -1.22, 12.95], [-0.0, -12.19, 12.95], [2.11, -13.41, 14.68], [4.22, -9.75, 14.68], [-0.0, -14.62, 16.4], [2.11, -10.97, 16.4], [-2.11, -1.22, 18.12], [-0.0, -12.19, 18.12], [-4.22, -2.44, 19.85], [4.22, -9.75, 19.85], [0.02, -14.59, 21.7], [2.2, -10.99, 21.59], [4.19, -12.15, 23.56], [0.13, -12.2, 23.47], [2.14, -13.09, 25.38], [4.37, -9.81, 25.47], [2.23, -9.4, 27.42], [-2.04, -1.97, 46.69], [3.41, -8.46, 46.62], [0.86, -9.93, 46.62], [1.19, -7.56, 46.51], [-0.24, -5.09, 46.29], [2.22, -12.45, 45.72], [4.9, -10.89, 45.72], [-1.13, -7.57, 45.48], [2.35, -5.56, 45.48], [-1.93, -5.67, 45.39], [1.11, -3.92, 45.38], [-0.49, -11.96, 45.09], [-0.05, -2.43, 45.41], [-2.64, -3.93, 45.42], [-3.65, -6.5, 45.76], [1.11, -10.96, 45.18], [4.17, -9.19, 45.18], [-5.15, -3.9, 44.64], [2.56, -9.94, 44.32], [-3.86, -2.67, 43.98], [-0.53, -0.75, 43.97], [0.93, -7.12, 43.93], [3.7, -7.59, 43.76], [-0.05, -9.75, 43.77], [-2.14, -1.8, 43.81], [-0.72, -8.06, 43.64], [2.57, -6.16, 43.64], [-1.63, -5.82, 43.59], [1.09, -4.25, 43.58], [1.48, -12.27, 43.2], [5.11, -10.17, 43.2], [-2.58, -8.35, 43.15], [-3.82, -6.2, 42.37], [0.22, -1.46, 42.35], [-3.61, -3.68, 42.35], [-0.67, -11.66, 42.13], [3.01, -10.73, 41.99], [2.07, -6.21, 41.67], [-0.42, -7.66, 41.67], [-0.28, -5.02, 41.61], [-1.53, -2.87, 40.98], [0.91, -10.14, 40.72], [3.56, -8.61, 40.73], [-2.53, -5.37, 40.48], [1.14, -3.24, 40.48], [-3.31, -3.32, 40.39], [-0.24, -1.55, 40.38], [-1.77, -9.75, 40.47], [4.87, -11.08, 40.19], [2.39, -12.51, 40.19], [-5.05, -4.07, 40.03], [-0.21, -8.68, 40.08], [2.86, -6.91, 40.08], [-0.24, -12.41, 39.71], [1.23, -7.63, 39.33], [1.2, -11.35, 38.96], [4.46, -9.47, 38.96], [-0.29, -5.0, 39.01], [2.46, -5.3, 38.85], [-1.4, -7.53, 38.85], [2.76, -10.28, 38.57], [-2.03, -5.75, 38.66], [1.23, -3.86, 38.66], [-2.81, -3.71, 38.56], [-0.16, -2.18, 38.56], [0.08, -9.9, 38.32], [3.77, -7.77, 38.32], [-3.82, -6.2, 38.06], [-5.08, -4.03, 37.42], [5.25, -10.11, 37.36], [1.37, -12.36, 37.37], [-2.01, -9.33, 37.06], [1.7, -8.44, 36.97], [0.77, -4.01, 36.67], [-1.68, -5.42, 36.66], [-1.57, -2.78, 36.61], [3.5, -11.58, 35.97], [-0.39, -7.88, 35.71], [2.25, -6.35, 35.71], [-3.84, -3.11, 35.47], [-0.16, -0.98, 35.47], [1.71, -12.03, 35.37], [4.79, -10.26, 35.37], [-3.07, -7.49, 35.46], [3.56, -8.82, 35.18], [1.09, -10.25, 35.18], [-0.03, -12.78, 35.02], [-1.52, -6.42, 35.06], [1.56, -4.65, 35.07], [-1.55, -10.14, 34.7], [-0.08, -5.37, 34.31], [-0.1, -9.09, 33.95], [3.16, -7.21, 33.95], [-1.6, -2.74, 34.0], [1.15, -3.04, 33.84], [-2.71, -5.27, 33.83], [1.45, -8.02, 33.55], [-3.34, -3.49, 33.64], [-0.08, -1.6, 33.64], [2.22, -12.41, 33.54], [4.87, -10.88, 33.54], [-1.23, -7.64, 33.3], [2.46, -5.51, 33.3], [-5.12, -3.94, 33.05], [-0.05, -12.75, 32.41], [3.94, -7.89, 32.33], [0.08, -10.1, 32.33], [-3.35, -7.03, 32.08], [0.37, -6.15, 31.99], [-0.55, -1.7, 31.65], [-2.99, -3.13, 31.66], [3.49, -11.53, 31.65], [2.23, -9.39, 30.89], [-1.7, -5.56, 30.79], [0.87, -4.03, 30.8], [1.28, -11.9, 30.45], [4.89, -9.81, 30.4], [0.4, -9.73, 30.35], [3.43, -7.96, 30.36], [-4.4, -5.19, 30.41], [2.22, -6.55, 30.27], [-0.2, -7.98, 30.23], [-1.29, -10.61, 30.01], [-2.78, -4.18, 30.09], [0.25, -2.41, 30.07], [-2.89, -7.81, 29.79], [-1.41, -3.07, 29.29], [-1.43, -6.87, 28.94], [1.87, -4.96, 28.93], [3.34, -11.34, 28.4], [-0.21, -0.74, 28.74], [-4.03, -2.99, 28.85], [0.13, -5.75, 28.51], [1.65, -12.22, 28.66], [4.94, -10.27, 28.6], [0.89, -10.18, 28.52], [3.54, -8.6, 28.54], [-2.5, -5.35, 28.33], [1.13, -3.25, 28.33], [-0.09, -12.64, 27.94], [-1.47, -10.41, 27.3], [2.74, -5.71, 27.59], [-1.11, -7.94, 27.52], [-4.54, -4.88, 27.1]], "relaxed_positions_A": [[4.16, -7.34, 7.07], [-0.08, -4.92, 7.85], [-2.03, -8.49, 7.78], [0.07, -9.7, 9.63], [2.0, -6.15, 9.44], [4.22, -7.31, 11.22], [-0.0, -7.31, 11.29], [2.11, -8.53, 12.95], [-2.11, -8.53, 12.95], [0.0, -9.75, 14.68], [2.11, -6.09, 14.68], [-2.11, -10.97, 16.4], [0.0, -7.31, 16.4], [2.11, -8.53, 18.12], [-2.11, -8.53, 18.12], [0.0, -9.75, 19.85], [2.11, -6.09, 19.85], [-2.08, -11.01, 21.53], [-0.09, -7.31, 21.44], [2.04, -8.39, 23.03], [-2.25, -8.54, 23.25], [0.1, -9.69, 24.7], [2.01, -6.2, 24.74], [-0.22, -7.29, 26.04], [2.05, -3.69, 7.07], [4.14, -12.23, 7.85], [-4.14, -4.83, 7.78], [-2.04, -6.05, 9.63], [-0.11, -2.49, 9.44], [2.11, -3.66, 11.22], [-2.11, -3.66, 11.29], [0.0, -4.87, 12.95], [-4.22, -4.87, 12.95], [-2.11, -6.09, 14.68], [0.0, -2.44, 14.68], [2.11, -3.66, 16.4], [-2.11, -3.66, 16.4], [0.0, -4.87, 18.12], [-4.22, -4.87, 18.12], [-2.11, -6.09, 19.85], [0.0, -2.44, 19.85], [2.05, -3.67, 21.48], [-2.17, -3.62, 21.57], [-0.06, -4.88, 23.3], [-4.31, -5.02, 23.13], [-2.32, -6.05, 24.85], [-0.15, -2.56, 25.04], [-0.65, -4.08, 27.88], [6.27, -11.0, 7.07], [2.03, -8.57, 7.85], [0.08, -12.14, 7.78], [2.18, -13.36, 9.63], [4.11, -9.81, 9.44], [-0.0, -0.0, 11.22], [2.11, -10.97, 11.29], [-2.11, -1.22, 12.95], [0.0, -12.19, 12.95], [2.11, -13.41, 14.68], [4.22, -9.75, 14.68], [0.0, -14.62, 16.4], [2.11, -10.97, 16.4], [-2.11, -1.22, 18.12], [0.0, -12.19, 18.12], [-4.22, -2.44, 19.85], [4.22, -9.75, 19.85], [-0.02, -14.59, 21.72], [2.17, -10.98, 21.61], [4.16, -12.21, 23.54], [0.07, -12.29, 23.48], [2.1, -13.11, 25.4], [4.29, -9.76, 25.54], [2.23, -9.26, 27.52], [-1.98, -1.96, 46.79], [3.47, -8.45, 46.72], [0.93, -9.92, 46.72], [1.25, -7.55, 46.61], [-0.18, -5.08, 46.38], [2.28, -12.44, 45.82], [4.97, -10.88, 45.82], [-1.07, -7.56, 45.57], [2.42, -5.55, 45.57], [-1.87, -5.66, 45.48], [1.18, -3.9, 45.48], [-0.43, -11.95, 45.19], [0.02, -2.42, 45.51], [-2.57, -3.92, 45.52], [-3.58, -6.49, 45.86], [1.18, -10.95, 45.28], [4.23, -9.18, 45.28], [-5.09, -3.88, 44.73], [2.62, -9.93, 44.42], [-3.79, -2.66, 44.08], [-0.46, -0.73, 44.07], [1.0, -7.1, 44.03], [3.77, -7.57, 43.86], [0.02, -9.74, 43.87], [-2.07, -1.79, 43.9], [-0.66, -8.05, 43.74], [2.64, -6.14, 43.74], [-1.57, -5.81, 43.69], [1.16, -4.24, 43.68], [1.55, -12.25, 43.3], [5.18, -10.15, 43.3], [-2.51, -8.34, 43.25], [-3.76, -6.18, 42.47], [0.29, -1.45, 42.45], [-3.54, -3.67, 42.45], [-0.61, -11.64, 42.23], [3.08, -10.72, 42.09], [2.14, -6.2, 41.77], [-0.35, -7.64, 41.77], [-0.21, -5.01, 41.71], [-1.46, -2.86, 41.08], [0.98, -10.12, 40.82], [3.62, -8.6, 40.82], [-2.47, -5.36, 40.58], [1.21, -3.22, 40.58], [-3.25, -3.31, 40.49], [-0.18, -1.54, 40.48], [-1.7, -9.74, 40.57], [4.93, -11.07, 40.29], [2.46, -12.49, 40.29], [-4.99, -4.06, 40.13], [-0.15, -8.67, 40.18], [2.93, -6.9, 40.18], [-0.18, -12.39, 39.81], [1.29, -7.62, 39.43], [1.27, -11.34, 39.06], [4.53, -9.46, 39.06], [-0.22, -4.99, 39.11], [2.52, -5.29, 38.95], [-1.34, -7.52, 38.94], [2.82, -10.27, 38.67], [-1.97, -5.73, 38.75], [1.29, -3.85, 38.76], [-2.75, -3.69, 38.66], [-0.09, -2.16, 38.66], [0.14, -9.89, 38.41], [3.83, -7.76, 38.42], [-3.75, -6.19, 38.16], [-5.01, -4.02, 37.52], [5.31, -10.1, 37.46], [1.43, -12.35, 37.46], [-1.95, -9.32, 37.15], [1.76, -8.43, 37.07], [0.83, -3.99, 36.76], [-1.62, -5.41, 36.76], [-1.51, -2.77, 36.71], [3.57, -11.56, 36.07], [-0.33, -7.86, 35.81], [2.31, -6.34, 35.81], [-3.77, -3.09, 35.57], [-0.1, -0.96, 35.57], [1.78, -12.02, 35.47], [4.85, -10.25, 35.47], [-3.01, -7.48, 35.56], [3.62, -8.81, 35.28], [1.15, -10.23, 35.28], [0.04, -12.76, 35.11], [-1.45, -6.41, 35.16], [1.62, -4.64, 35.17], [-1.48, -10.13, 34.8], [-0.01, -5.36, 34.41], [-0.04, -9.08, 34.05], [3.22, -7.19, 34.05], [-1.53, -2.73, 34.1], [1.22, -3.03, 33.94], [-2.64, -5.26, 33.93], [1.52, -8.01, 33.65], [-3.27, -3.47, 33.74], [-0.01, -1.59, 33.74], [2.28, -12.4, 33.64], [4.93, -10.87, 33.64], [-1.16, -7.63, 33.4], [2.53, -5.5, 33.4], [-5.06, -3.93, 33.14], [0.02, -12.75, 32.5], [4.02, -7.88, 32.45], [0.13, -10.09, 32.44], [-3.27, -7.03, 32.17], [0.43, -6.13, 32.07], [-0.5, -1.69, 31.76], [-2.93, -3.11, 31.77], [3.54, -11.52, 31.75], [2.29, -9.38, 31.01], [-1.66, -5.54, 30.9], [0.96, -3.99, 30.93], [1.33, -11.88, 30.54], [4.94, -9.8, 30.5], [0.47, -9.73, 30.45], [3.51, -7.95, 30.48], [-4.35, -5.14, 30.5], [2.32, -6.54, 30.4], [-0.13, -7.98, 30.33], [-1.22, -10.6, 30.11], [-2.72, -4.16, 30.18], [0.31, -2.39, 30.17], [-2.79, -7.8, 29.9], [-1.34, -3.05, 29.4], [-1.34, -6.85, 29.02], [1.96, -4.94, 29.06], [3.4, -11.34, 28.51], [-0.15, -0.72, 28.85], [-3.97, -2.97, 28.93], [0.2, -5.71, 28.8], [1.7, -12.21, 28.75], [4.99, -10.26, 28.7], [0.96, -10.17, 28.61], [3.59, -8.59, 28.65], [-2.42, -5.34, 28.42], [1.2, -3.24, 28.44], [-0.04, -12.63, 28.02], [-1.41, -10.42, 27.42], [2.81, -5.71, 27.71], [-1.02, -7.91, 27.59], [-4.48, -4.88, 27.21]], "largest_force_eV_per_A": 0.046}, "notes_on_the_results": {"warnings": ["LiI's bare levels, and so the dipole, are those of its partly filled plane, and may be far from a real surface's. So may the line-up, where the crystals hardly bond.", "SrTa₂O₆'s bare levels, and so the dipole, are those of its partly filled plane, and may be far from a real surface's. So may the line-up, where the crystals hardly bond.", "The joined cell has rearranged, moving an atom of Li in LiI by 1.9 Å, and another search could end elsewhere.", "The crystals have begun to react or mix, and the values include that. These atoms have lost at least half of their shortest bonds to their own crystal, and are bonded to the other: 1 Li of LiI (from I to O)."]}, "run_times": ["structure search with the learned potential PET-MAD and D3 (216 atoms): 729 s on 16 vCPUs (Intel Xeon).", "r²SCAN+rVV10 potentials and edges of a bulk crystal in our DFT code, 2 runs (2 to 36 atoms): 4 to 10 s each on 16 vCPUs (AMD EPYC).", "HSE06 band edges of a bulk crystal in our DFT code (2 atoms): 6 s on 16 vCPUs (AMD EPYC).", "HSE06 band edges of a bulk crystal in our DFT code (36 atoms): 20 s on 60 vCPUs (AMD EPYC).", "r²SCAN+rVV10 relaxation of a slab in our DFT code, 7 runs (72 to 216 atoms): 47 to 1,461 s each on 16 vCPUs (Intel Xeon).", "r²SCAN+rVV10 single point of a slab in our DFT code, 7 runs (72 to 216 atoms): 38 to 571 s each on 16 vCPUs (AMD EPYC, Intel Xeon)."]}